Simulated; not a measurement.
{"material": "R-3m Ba₃P₂O₈(0001) on R-3 MgPSe₃(0001)", "family": "junctions of semiconductors and insulators", "design": {"substrate": "MgPSe3", "film": "Ba3P2O8", "fit": 1}, "method": "One abrupt interface between two stoichiometric slabs in vacuum, at 0 K, with the film strained to the substrate. Indices are on the axes of each space group's standard setting. Each crystal was relaxed beforehand in r²SCAN+rVV10 in VASP. The learned potential PET-MAD ranked its faces and endings, and with D3 chose the arrangement, and but for magnetic metals and some other magnets set the film's thinning and inner displacements and each slab's far face, which DFT holds as they are. r²SCAN+rVV10 in our DFT code (PAW, 480 eV, dipole correction) relaxed up to 6 Å on each side of the interface, and the same atoms of each slab alone, for up to three pairs of endings. The values are those of the pair with the highest work of separation less the cost of its two cuts, which is the potential's less what the bare slabs gain in DFT. Band edges are those of the unstrained bulk crystals in HSE06, plus any spin–orbit shift from r²SCAN in VASP, lined up by the atoms' potentials in each slab's middle, and followed to the interface along any field there.", "check_against_measurements": {"summary": "The valence offsets were compared with published measurements on 103 pairs, whatever face was measured, and the conduction offsets on 40, many of them derived from measured gaps. They were 0.91 and 0.93 eV off (root mean square). Half of the valence offsets were within 0.38 eV, but 19 missed by over 1 eV, and the worst by 3.9 eV. Sorted afterwards, those with a face that is said to be made neutral by a partly filled plane, or with a warning of a field, did no better than predicting no change, and those with a gap of over 6 eV were about 1.2 eV off. The work and the dipole are unchecked. About a fifth of the library was added after this comparison: most of its magnets, ordered alloys and semimetals, every crystal of over 24 atoms, and those with Pr, Nd or a noble gas.", "properties": {"valence offset": {"bar": "missed, with a mean error in a change of 0.92 eV, against a bar of 0.35 and 1.76 for predicting no change", "least_change_taken_as_resolved": "0.95 eV"}, "conduction offset": {"bar": "missed, with a mean error in a change of 0.70 eV, against a bar of 0.35 and 1.42 for predicting no change", "least_change_taken_as_resolved": "0.95 eV"}}}, "known_limit": "Our DFT code often warns that a k-mesh, which is shifted off Γ, lacks the crystal's symmetry. For 107 bulk crystals with that warning, the HSE06 gaps were within 0.1 eV of VASP's. Its effect on the slabs is untested.", "warnings": ["Nothing tests how far the two crystals would react in time, or whether this interface could be grown. Other faces, endings or oxygen contents can give very different values."], "substrate": {"formula": "MgPSe3", "space_group": "R-3", "lattice_lengths_A": [6.392, 6.392, 20.19], "face": "(0001)", "cells_in_the_ending": 1, "outer_planes_before_relaxing": "Se₃, P at 0.6 Å, Mg₂ at 1.7 Å, P at 2.8 Å", "on_the_relaxed_bare_face": "each element's outermost atom lies at a depth of 0.0 Å for Se, 0.6 Å for P and 1.7 Å for Mg", "hse06_gap_eV": 3.0, "r2scan_rvv10_gap_without_spin_orbit_coupling_eV": 2.45, "spin_orbit_coupling_included": true, "bare_ionisation_energy_eV": 6.61, "bare_electron_affinity_eV": 3.61}, "film": {"formula": "Ba3P2O8", "space_group": "R-3m", "lattice_lengths_A": [5.575, 5.575, 20.902], "face": "(0001)", "cells_in_the_ending": 1, "outer_planes_before_relaxing": "Ba, O₃ at 0.5 Å, P at 1.1 Å, BaO₂ at 2.6 Å", "on_the_relaxed_bare_face": "each element's outermost atom lies at a depth of 0.0 Å for Ba, 0.4 Å for O and 1.0 Å for P", "note": "The lattice lengths are the unstrained crystal's, and the bare levels the strained film's.", "hse06_gap_eV": 7.06, "r2scan_rvv10_gap_without_spin_orbit_coupling_eV": 5.98, "spin_orbit_coupling_included": true, "bare_ionisation_energy_eV": 5.24, "bare_electron_affinity_eV": -1.82}, "fit": "4 cells of Ba₃P₂O₈(0001) on 3 of MgPSe₃(0001), with [2-1-10] along [10-10], in 106.1 Å² and 246 atoms; the film is strained by −0.7% and −0.7% in the plane and +0.7% along its normal", "values": {"valence_offset_eV": 1.03, "conduction_offset_eV": 5.09, "work_of_separation_J_per_m2": 0.24, "shortest_distance_across_A": 3.45, "interface_dipole_eV": -0.34, "alignment": "staggered (type II), with the lower conduction edge in MgPSe₃ and the higher valence edge in Ba₃P₂O₈"}, "standard_errors": {}, "definitions": {"valence_offset_eV": "The film's valence edge less the substrate's.", "conduction_offset_eV": "The film's conduction edge less the substrate's.", "work_of_separation_J_per_m2": "The energy to part the interface into two relaxed slabs, with the film still strained.", "shortest_distance_across_A": "The shortest distance between an atom of the substrate and one of the film.", "interface_dipole_eV": "How far joining raises the film's levels against the substrate's, from where a common vacuum level puts them."}, "search": ["the learned potential PET-MAD, with D3's dispersion, relaxed 32 placings, and has a work of separation of 0.37 J/m² for this one", "MgPSe₃ ends, before relaxing and in one cell of its face, in Se₃, P at 0.6 Å, Mg₂ at 1.7 Å, P at 2.8 Å", "Ba₃P₂O₈ ends, before relaxing and in one cell of its face, in Ba, O₃ at 0.5 Å, P at 1.1 Å, BaO₂ at 2.6 Å"], "other_endings": [], "bonding": "shortest distance across 3.45 Å (Ba–Se, the film's atom first); contacts within 1.17 times their covalent radii and 0.7 Å of both atoms' shortest: Ba–Se 3.8 per nm² at 3.45–3.68 Å", "structure": {"cell_A": [[0.0, 11.071, 0.0], [-9.588, -5.535, 0.0], [0.0, 0.0, 53.76]], "symbols": "Se Se Se P Mg Mg P Se Se Se Se Se Se P Mg Mg P Se Se Se Se Se Se P Mg Mg P Se Se Se Se Se Se P Mg Mg P Se Se Se Se Se Se P Mg Mg P Se Se Se Se Se Se P Mg Mg P Se Se Se Se Se Se P Mg Mg P Se Se Se Se Se Se P Mg Mg P Se Se Se Se Se Se P Mg Mg P Se Se Se Ba O O O P O Ba O P O O O Ba Ba O O O P O Ba O P O O O Ba Ba O O O P O Ba O P O O O Ba Ba O O O P O Ba O P O O O Ba Ba O O O P O Ba O P O O O Ba Ba O O O P O Ba O P O O O Ba Ba O O O P O Ba O P O O O Ba Ba O O O P O Ba O P O O O Ba Ba O O O P O Ba O P O O O Ba Ba O O O P O Ba O P O O O Ba Ba O O O P O Ba O P O O O Ba Ba O O O P O Ba O P O O O Ba", "substrate_atoms": 90, "positions_from_the_learned_potential_A": [[-2.15, 3.67, 7.32], [-2.14, 0.02, 7.32], [-5.31, 1.84, 7.32], [-3.2, 1.84, 7.92], [-6.4, 3.69, 9.02], [-6.4, 0.0, 9.04], [-3.2, 1.85, 10.13], [-4.24, 0.02, 10.74], [-4.26, 3.67, 10.74], [-1.09, 1.86, 10.74], [-5.36, 1.84, 14.02], [-8.51, 3.72, 14.02], [-5.3, 5.51, 14.02], [-6.39, 0.0, 14.63], [-3.2, 1.85, 15.71], [-6.39, 3.69, 15.76], [-3.2, 5.54, 16.84], [-4.23, 3.7, 17.45], [-1.07, 1.82, 17.45], [-4.28, 0.02, 17.45], [-5.34, 5.52, 20.73], [-5.33, 1.86, 20.73], [-8.5, 3.68, 20.74], [-6.39, 3.69, 21.32], [-3.22, 5.55, 22.42], [-3.22, 1.83, 22.43], [-6.39, 3.69, 23.53], [-7.42, 1.87, 24.19], [-7.43, 5.51, 24.19], [-4.28, 3.7, 24.15], [-5.34, -1.86, 7.32], [-5.34, 5.55, 7.32], [-8.5, -3.7, 7.32], [-6.39, 7.38, 7.92], [-0.0, 3.69, 9.02], [-0.0, 0.0, 9.04], [-6.39, -3.69, 10.13], [-7.44, 5.55, 10.74], [-7.46, -1.87, 10.74], [-4.28, 7.39, 10.74], [-8.55, -3.7, 14.02], [-2.12, 3.72, 14.02], [-8.5, -0.02, 14.02], [-9.59, -5.54, 14.63], [-6.39, 7.38, 15.71], [-9.59, -1.85, 15.76], [-6.39, -0.0, 16.84], [-7.43, -1.84, 17.45], [-4.27, 7.35, 17.45], [-7.48, 5.56, 17.45], [-8.52, -0.01, 20.76], [-8.51, -3.67, 20.76], [-2.1, 3.68, 20.76], [-9.57, -1.85, 21.34], [-6.36, 0.02, 22.44], [-6.37, 7.36, 22.46], [-9.57, -1.85, 23.55], [-1.06, 1.86, 24.1], [-1.06, 5.52, 24.1], [-7.46, -1.84, 24.14], [-8.54, 3.67, 7.32], [-8.53, 0.02, 7.32], [-2.11, 7.37, 7.32], [-0.0, 7.38, 7.92], [-3.2, -1.84, 9.02], [-3.2, 5.54, 9.04], [-0.0, 7.38, 10.13], [-1.05, 5.55, 10.74], [-1.06, 9.2, 10.74], [-7.48, 1.86, 10.74], [-2.16, 7.37, 14.02], [-5.32, -1.82, 14.02], [-2.11, -0.02, 14.02], [-3.2, 5.54, 14.63], [-0.0, 7.38, 15.71], [-3.2, -1.85, 15.76], [-0.0, 11.07, 16.84], [-1.04, 9.23, 17.45], [-7.47, 1.82, 17.45], [-1.09, 5.56, 17.45], [-2.14, -0.02, 20.78], [-2.13, 7.41, 20.78], [-5.29, -1.86, 20.79], [-3.19, 9.23, 21.4], [-9.57, 5.51, 22.44], [-9.57, 1.87, 22.45], [-3.18, 9.23, 23.63], [-4.23, 7.39, 24.23], [-4.25, -0.02, 24.23], [-1.07, 9.24, 24.23], [-4.4, 0.83, 46.44], [-2.07, -0.68, 46.0], [-4.24, -1.93, 46.0], [-2.08, 7.88, 46.01], [-2.8, 9.14, 45.46], [-2.8, 9.13, 43.92], [-6.0, -1.93, 43.95], [-4.39, 0.84, 43.9], [-9.19, -1.93, 42.36], [-5.13, -0.41, 41.83], [-7.74, -1.94, 41.83], [-5.11, 7.64, 41.83], [-2.8, 9.14, 41.29], [-6.0, -1.93, 39.55], [-3.66, 7.62, 39.0], [-1.05, 9.15, 39.0], [-3.68, -0.43, 39.0], [-9.19, -1.93, 38.47], [-4.4, 6.37, 36.93], [-2.8, 9.14, 36.91], [-5.99, -1.93, 36.88], [-5.99, -1.93, 35.35], [-6.73, -3.18, 34.81], [-4.54, -1.94, 34.81], [-6.71, -0.67, 34.82], [-4.4, 6.37, 34.27], [-2.8, 9.14, 32.53], [-5.27, -0.67, 32.02], [-7.45, -1.93, 32.02], [-5.27, 7.88, 32.02], [-6.0, -1.93, 31.49], [-6.01, -1.93, 29.95], [-4.41, 6.37, 29.87], [-2.83, 9.14, 29.95], [-2.8, 9.14, 28.41], [-3.52, 7.89, 27.86], [-1.35, 9.14, 27.9], [-3.52, -0.68, 27.86], [-5.98, -1.93, 27.34], [-9.19, 3.6, 46.44], [-6.86, 2.09, 46.0], [-9.04, 0.84, 46.0], [-6.87, -0.42, 46.01], [-7.59, 0.84, 45.46], [-7.59, 0.83, 43.92], [-1.2, 6.38, 43.95], [-9.19, 3.6, 43.9], [-4.4, 6.37, 42.36], [-0.34, 7.89, 41.83], [-2.94, 6.36, 41.83], [-0.32, 4.87, 41.83], [-7.59, 0.84, 41.29], [-1.2, 6.37, 39.55], [-8.45, -0.68, 39.0], [-5.85, 0.85, 39.0], [-8.47, 2.34, 39.0], [-4.4, 6.37, 38.47], [-9.19, -1.93, 36.93], [-7.59, 0.84, 36.91], [-1.2, 6.37, 36.88], [-1.2, 6.37, 35.35], [-1.94, 5.12, 34.81], [-9.34, 0.82, 34.81], [-1.91, 7.64, 34.82], [-9.19, -1.93, 34.27], [-7.59, 0.84, 32.53], [-0.47, 7.63, 32.03], [-2.65, 6.37, 32.03], [-0.47, 5.11, 32.03], [-1.2, 6.37, 31.5], [-1.21, 6.38, 29.97], [-9.18, -1.94, 29.86], [-7.6, 0.83, 29.92], [-7.59, 0.84, 28.38], [-8.31, -0.42, 27.84], [-6.14, 0.84, 27.85], [-8.32, 2.09, 27.84], [-1.21, 6.39, 27.39], [-4.4, 6.37, 46.44], [-2.07, 4.86, 46.0], [-4.24, 3.61, 46.0], [-2.08, 2.35, 46.01], [-2.8, 3.6, 45.46], [-2.8, 3.6, 43.92], [-6.0, 3.61, 43.95], [-4.39, 6.37, 43.9], [-9.19, 3.6, 42.36], [-5.13, 5.12, 41.83], [-7.74, 3.59, 41.83], [-5.11, 2.1, 41.83], [-2.8, 3.6, 41.29], [-6.0, 3.6, 39.55], [-3.66, 2.09, 39.0], [-1.05, 3.62, 39.0], [-3.68, 5.11, 39.0], [-9.19, 3.61, 38.47], [-4.4, 0.84, 36.93], [-2.8, 3.6, 36.91], [-5.99, 3.6, 36.88], [-5.99, 3.6, 35.35], [-6.73, 2.35, 34.81], [-4.54, 3.59, 34.81], [-6.71, 4.87, 34.82], [-4.4, 0.84, 34.27], [-2.8, 3.6, 32.53], [-5.27, 4.86, 32.02], [-7.44, 3.61, 32.03], [-5.27, 2.35, 32.02], [-5.99, 3.6, 31.49], [-6.01, 3.6, 29.96], [-4.39, 0.84, 29.87], [-2.82, 3.59, 29.93], [-2.8, 3.6, 28.38], [-3.51, 2.35, 27.84], [-1.35, 3.61, 27.85], [-3.53, 4.85, 27.85], [-6.0, 3.61, 27.35], [-9.19, -1.93, 46.44], [-6.86, -3.45, 46.0], [-9.04, -4.69, 46.0], [-6.87, 5.12, 46.01], [-7.59, 6.37, 45.46], [-7.59, 6.37, 43.92], [-1.2, 0.84, 43.95], [-9.19, -1.93, 43.9], [-4.4, 0.84, 42.36], [-0.34, 2.35, 41.83], [-2.94, 0.82, 41.83], [-0.32, 10.4, 41.83], [-7.59, 6.37, 41.29], [-1.2, 0.84, 39.55], [-8.45, 4.86, 39.0], [-5.85, 6.38, 39.0], [-8.47, -3.19, 39.0], [-4.4, 0.84, 38.47], [-9.19, 3.61, 36.93], [-7.59, 6.37, 36.91], [-1.2, 0.84, 36.88], [-1.2, 0.84, 35.35], [-1.94, -0.41, 34.81], [-9.34, -4.71, 34.81], [-1.91, 2.1, 34.82], [-9.19, 3.6, 34.27], [-7.59, 6.37, 32.53], [-0.47, 2.1, 32.02], [-2.65, 0.84, 32.03], [-0.47, 10.65, 32.03], [-1.2, 0.84, 31.49], [-1.2, 0.83, 29.96], [-9.17, 3.6, 29.88], [-7.6, 6.39, 29.92], [-7.59, 6.37, 28.38], [-8.31, 5.11, 27.85], [-6.14, 6.38, 27.84], [-8.32, -3.46, 27.83], [-1.21, 0.81, 27.37]], "relaxed_positions_A": [[-2.15, 3.67, 7.32], [-2.14, 0.02, 7.32], [-5.31, 1.84, 7.32], [-3.2, 1.84, 7.92], [-6.4, 3.69, 9.02], [-6.4, 0.0, 9.04], [-3.2, 1.85, 10.13], [-4.24, 0.02, 10.74], [-4.26, 3.67, 10.74], [-1.09, 1.86, 10.74], [-5.36, 1.84, 14.02], [-8.51, 3.72, 14.02], [-5.3, 5.51, 14.02], [-6.39, 0.0, 14.63], [-3.2, 1.85, 15.71], [-6.39, 3.69, 15.76], [-3.2, 5.54, 16.84], [-4.23, 3.7, 17.45], [-1.07, 1.82, 17.45], [-4.28, 0.02, 17.45], [-5.35, 5.53, 20.74], [-5.33, 1.87, 20.74], [-8.51, 3.68, 20.74], [-6.39, 3.69, 21.33], [-3.22, 5.54, 22.44], [-3.22, 1.84, 22.47], [-6.4, 3.69, 23.55], [-7.43, 1.87, 24.2], [-7.44, 5.51, 24.2], [-4.29, 3.7, 24.17], [-5.34, -1.86, 7.32], [-5.34, 5.55, 7.32], [-8.5, -3.7, 7.32], [-6.39, 7.38, 7.92], [-0.0, 3.69, 9.02], [-0.0, 0.0, 9.04], [-6.39, -3.69, 10.13], [-7.44, 5.55, 10.74], [-7.46, -1.87, 10.74], [-4.28, 7.39, 10.74], [-8.55, -3.7, 14.02], [-2.12, 3.72, 14.02], [-8.5, -0.02, 14.02], [-9.59, -5.54, 14.63], [-6.39, 7.38, 15.71], [-9.59, -1.85, 15.76], [-6.39, 0.0, 16.84], [-7.43, -1.84, 17.45], [-4.27, 7.35, 17.45], [-7.48, 5.56, 17.45], [-8.53, -0.01, 20.76], [-8.51, -3.67, 20.76], [-2.1, 3.67, 20.75], [-9.58, -1.85, 21.35], [-6.37, 0.01, 22.48], [-6.38, 7.37, 22.5], [-9.58, -1.85, 23.56], [-1.06, 1.86, 24.12], [-1.07, 5.51, 24.11], [-7.48, -1.83, 24.16], [-8.54, 3.67, 7.32], [-8.53, 0.02, 7.32], [-2.11, 7.37, 7.32], [-0.0, 7.38, 7.92], [-3.2, -1.84, 9.02], [-3.2, 5.54, 9.04], [-0.0, 7.38, 10.13], [-1.05, 5.55, 10.74], [-1.06, 9.2, 10.74], [-7.48, 1.86, 10.74], [-2.16, 7.37, 14.02], [-5.32, -1.82, 14.02], [-2.11, -0.02, 14.02], [-3.2, 5.54, 14.63], [0.0, 7.38, 15.71], [-3.2, -1.85, 15.76], [0.0, 11.07, 16.84], [-1.04, 9.23, 17.45], [-7.47, 1.82, 17.45], [-1.09, 5.56, 17.45], [-2.15, -0.02, 20.78], [-2.13, 7.41, 20.78], [-5.3, -1.86, 20.79], [-3.19, 9.23, 21.41], [-9.57, 5.52, 22.47], [-9.57, 1.87, 22.48], [-3.19, 9.23, 23.63], [-4.24, 7.39, 24.24], [-4.25, -0.02, 24.25], [-1.08, 9.23, 24.24], [-4.39, 0.83, 46.48], [-2.07, -0.68, 46.04], [-4.24, -1.93, 46.04], [-2.08, 7.88, 46.04], [-2.79, 9.14, 45.5], [-2.79, 9.13, 43.96], [-5.99, -1.93, 43.99], [-4.39, 0.84, 43.93], [-9.19, -1.93, 42.4], [-5.13, -0.42, 41.87], [-7.73, -1.94, 41.87], [-5.11, 7.63, 41.87], [-2.8, 9.14, 41.33], [-5.99, -1.93, 39.58], [-3.66, 7.62, 39.04], [-1.05, 9.15, 39.04], [-3.68, -0.43, 39.04], [-9.19, -1.93, 38.5], [-4.39, 6.37, 36.97], [-2.8, 9.14, 36.94], [-5.99, -1.93, 36.92], [-5.99, -1.93, 35.39], [-6.73, -3.18, 34.85], [-4.54, -1.94, 34.85], [-6.71, -0.67, 34.85], [-4.39, 6.37, 34.31], [-2.8, 9.14, 32.56], [-5.27, -0.67, 32.02], [-7.45, -1.93, 32.02], [-5.27, 7.88, 32.02], [-5.99, -1.93, 31.5], [-6.0, -1.93, 29.95], [-4.4, 6.37, 29.9], [-2.82, 9.14, 29.93], [-2.8, 9.14, 28.39], [-3.52, 7.89, 27.84], [-1.35, 9.14, 27.86], [-3.52, -0.68, 27.83], [-5.98, -1.93, 27.41], [-9.19, 3.6, 46.48], [-6.86, 2.09, 46.04], [-9.04, 0.84, 46.04], [-6.87, -0.42, 46.04], [-7.59, 0.83, 45.5], [-7.59, 0.83, 43.96], [-1.2, 6.37, 43.99], [-9.18, 3.6, 43.93], [-4.39, 6.37, 42.4], [-0.34, 7.89, 41.87], [-2.94, 6.36, 41.87], [-0.31, 4.87, 41.87], [-7.59, 0.83, 41.33], [-1.2, 6.37, 39.58], [-8.45, -0.68, 39.04], [-5.85, 0.85, 39.04], [-8.47, 2.34, 39.04], [-4.39, 6.37, 38.5], [-9.19, -1.93, 36.97], [-7.59, 0.84, 36.94], [-1.2, 6.37, 36.92], [-1.2, 6.37, 35.39], [-1.93, 5.12, 34.85], [-9.33, 0.82, 34.85], [-1.91, 7.63, 34.85], [-9.19, -1.93, 34.31], [-7.59, 0.84, 32.56], [-0.47, 7.63, 32.03], [-2.66, 6.37, 32.03], [-0.47, 5.11, 32.03], [-1.2, 6.37, 31.51], [-1.2, 6.37, 29.97], [-9.19, -1.93, 29.89], [-7.59, 0.83, 29.9], [-7.59, 0.83, 28.36], [-8.31, -0.42, 27.81], [-6.14, 0.84, 27.81], [-8.31, 2.09, 27.83], [-1.2, 6.39, 27.44], [-4.39, 6.37, 46.48], [-2.07, 4.85, 46.04], [-4.24, 3.61, 46.04], [-2.08, 2.35, 46.04], [-2.79, 3.6, 45.5], [-2.79, 3.6, 43.96], [-5.99, 3.61, 43.99], [-4.39, 6.37, 43.93], [-9.19, 3.6, 42.4], [-5.13, 5.12, 41.87], [-7.73, 3.59, 41.87], [-5.11, 2.1, 41.87], [-2.8, 3.6, 41.33], [-5.99, 3.6, 39.58], [-3.66, 2.09, 39.04], [-1.05, 3.62, 39.04], [-3.68, 5.11, 39.04], [-9.19, 3.6, 38.5], [-4.39, 0.84, 36.97], [-2.8, 3.6, 36.94], [-5.99, 3.6, 36.92], [-5.99, 3.6, 35.39], [-6.73, 2.35, 34.85], [-4.54, 3.59, 34.85], [-6.71, 4.87, 34.85], [-4.39, 0.83, 34.31], [-2.8, 3.6, 32.56], [-5.26, 4.86, 32.02], [-7.45, 3.6, 32.03], [-5.26, 2.34, 32.02], [-5.99, 3.6, 31.5], [-6.0, 3.6, 29.96], [-4.4, 0.84, 29.89], [-2.8, 3.6, 29.9], [-2.8, 3.6, 28.35], [-3.52, 2.35, 27.81], [-1.35, 3.6, 27.81], [-3.52, 4.86, 27.82], [-5.99, 3.6, 27.42], [-9.19, -1.93, 46.48], [-6.86, -3.45, 46.04], [-9.04, -4.69, 46.04], [-6.87, 5.12, 46.04], [-7.59, 6.37, 45.5], [-7.59, 6.36, 43.96], [-1.2, 0.84, 43.99], [-9.18, -1.93, 43.93], [-4.39, 0.84, 42.4], [-0.34, 2.35, 41.87], [-2.94, 0.82, 41.87], [-0.31, 10.4, 41.87], [-7.59, 6.37, 41.33], [-1.2, 0.84, 39.58], [-8.45, 4.86, 39.04], [-5.85, 6.38, 39.04], [-8.47, -3.2, 39.04], [-4.39, 0.84, 38.5], [-9.19, 3.61, 36.97], [-7.59, 6.37, 36.94], [-1.2, 0.84, 36.92], [-1.2, 0.84, 35.39], [-1.93, -0.42, 34.85], [-9.33, -4.71, 34.85], [-1.91, 2.1, 34.85], [-9.19, 3.6, 34.31], [-7.59, 6.37, 32.56], [-0.47, 2.1, 32.02], [-2.65, 0.84, 32.03], [-0.47, 10.65, 32.03], [-1.2, 0.84, 31.51], [-1.2, 0.83, 29.97], [-9.18, 3.6, 29.9], [-7.59, 6.38, 29.9], [-7.59, 6.37, 28.36], [-8.31, 5.11, 27.82], [-6.14, 6.37, 27.81], [-8.31, -3.45, 27.81], [-1.2, 0.82, 27.44]], "largest_force_eV_per_A": 0.039}, "run_times": ["structure search with the learned potential PET-MAD and D3 (246 atoms): 720 s on 16 vCPUs (AMD EPYC).", "r²SCAN+rVV10 potentials and edges of a bulk crystal in our DFT code, 2 runs (10 to 13 atoms): 5 to 7 s each on 16 vCPUs (AMD EPYC).", "HSE06 band edges of a bulk crystal in our DFT code, 2 runs (10 to 13 atoms): 19 to 21 s each on 16 vCPUs (Intel Xeon).", "r²SCAN+rVV10 relaxation of a slab in our DFT code, 3 runs (90 to 246 atoms): 78 to 1,137 s each on 16 vCPUs (Intel Xeon).", "r²SCAN+rVV10 single point of a slab in our DFT code, 3 runs (90 to 246 atoms): 65 to 224 s each on 16 vCPUs (Intel Xeon)."]}